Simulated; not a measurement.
{"film": "amorphous Ga–Zn oxide (Ga:Zn = 1:5)", "defect": "an added N₂ molecule", "series": "N₂ molecules in amorphous Ga–Zn oxide (Ga:Zn = 1:5), from site to site", "method": "Plane-wave PAW DFT in our DFT code, at the one k-point (¼, ¼, ¼) and at the film's own fixed lattice. r²SCAN found the structures, with the middle of a smooth cutoff at 330 eV in the searches and then at 540 eV. HSE06, DD-PBE0 and HISS are single points at those structures, at 510 eV. DD-PBE0 has 1/ε∞ = 0.288 of exact exchange, by the film's calculated ε∞, and HISS is a double range-separated hybrid. An even number of electrons was relaxed without spin, and then tested for a lower magnetic state in r²SCAN, but not in the hybrids. \"HSE06, relaxed\" is no single point, but has each structure converged again in HSE06. At each charge DFT relaxed starting structures about the site. Where a first round of those gave a form of the wanted sort, with an even number of electrons, a learned potential proposed more. The lowest form of that sort was taken, which needn't be the lowest in the cell. Where hops were searched, it then settled, step by step, into any lower minimum that it reaches with its charge kept, either over less than 0.2 eV or, if that minimum is no hop away, by a way no higher than its lowest hop. The film wasn't annealed about it. Only whole, neutral N₂ was searched. The first starts lay within about 3.5 Å of the chosen O, and were followed wherever they relaxed to. No dispersion correction was added, which would lower a molecule's energy in the film. Its turning and rattling are treated as harmonic vibrations, which is crude in a wide void. A formation energy counts from the free molecule at rest. The edges are from a 2×2×2 mesh through Γ. Electrons that spread over more than a quarter of the atoms are the band's, and give no value. Atoms' charges and spins, lengths and harmonic wavenumbers are r²SCAN's, the last with all but the defect's own atoms held. A free energy adds the ideal gases, those atoms' modes and an O₂'s spin states, less the chosen O's three modes for each O of the film that those atoms include or replace, and no other change in the film's vibrations or edges. To see whether the glass itself had relaxed, each of r²SCAN's forms was undone and relaxed, which can miss a gain. A form one hop away wasn't, and may include one. It's the end of a hop that was recorded, and others may end lower. In, Ga and Zn count as bonded to O, F or N within 2.65, 2.35 and 2.5 Å, and to Cl within 0.35 more. Two anions are bonded within 2.1 Å, or 2.3 with Cl. A metal's count of O leaves out an added O₂. Its bond to O is broken or made if it passes that length by 0.15 Å on both sides. Coordinates are in Å from the middle of the defect's anions, or from the O that has most of a lone hole, as are a form's distances to the chosen site and to other forms. The film's change leaves out any atom that is added or taken out, with its bonds.", "film's_making": "The film is modelled by 7 cubic, periodic and stoichiometric cells of 150 atoms, with no surface and no hydrogen of their own. A learned potential cooled each from a melt, at 30 K/ps from 1,900 to 700 K, at no pressure. Most compositions were cooled more slowly, but those like this one then tend to crystallise. 1 more of this film's cells was dropped for beginning to crystallise. r²SCAN relaxed the cells to zero pressure, though a cube keeps a shear stress of about 1 GPa, and aged them: it put a vacancy (neutral, and +2) or a proton at each O, or a hydride beside each metal atom, relaxed, undid that and relaxed again, and kept any form that was over 0.04 eV lower with no O–O or metal–metal bond. A wider search can still find lower ones. A sputtered or ALD film isn't made so, and its structure may differ.", "known_errors": "At 30 sites of ten such defects in three compositions, r²SCAN's search was repeated with up to twice the starts and other random shakes. Of their 55 forms, 51 kept their energy within 0.05 eV. The other four differed by 0.3 to 0.5 eV (20 to 35% of r²SCAN's mean gap), two each way, so a search can miss a lower form. In cells four times as large, relaxed again in r²SCAN at the lower cutoff and with no new search, 55 formation energies moved by 0.13 eV, and 39 levels by 0.12 (root mean squares; both about 9% of that gap). Those of charged added O, of two holes and of two trapped electrons moved by up to 0.5. At the same structures, 16 r²SCAN levels differed in VASP by 0.04 eV, and 47 formation energies by 0.08 (root mean squares; 3 and 6% of that gap).", "lab_check": "No energy or level of this defect in an amorphous film was compared with a measurement, so those and their trends with composition are unchecked.", "cell": {"atoms": "Ga12 Zn60 O78", "side_Å": 12.34, "film's_density_g/cm³": 5.27}, "site": "cell 5, site 83, an O that was chosen beside its cell's widest void", "cell's_gap_eV": {"r²SCAN": 1.3, "HSE06": 2.52, "DD-PBE0": 3.59, "HISS": 3.4, "HSE06, relaxed": 2.54}, "charges": [{"charge": "0", "starting_structures": "27", "it_is": "an N₂ molecule", "bonds": ["N–N at 1.099 Å"], "its_anions": [{"atom": "N", "its_metals_(and_how_many_O_each_has)": "none", "Bader_charge_e": -0.04}, {"atom": "N", "its_metals_(and_how_many_O_each_has)": "none", "Bader_charge_e": -0.1}], "from_the_chosen_site_Å": 4.35, "film's_change": {"furthest_move": "O by 0.68 Å", "move_over_0.5_Å": "1 O", "bonds_broken": "1 Zn–O", "bonds_made": "1 Zn–O"}, "atoms_within_3.5_Å_xyz": "N 0.50 0.23 -0.06; N -0.50 -0.23 0.06; O -0.52 2.56 0.53; Zn -0.71 -2.72 0.00; O -0.21 -2.18 1.80; Zn -1.40 -0.45 -2.48; Zn 1.53 -1.12 -2.19; Zn -1.46 -0.73 2.40; O 0.52 0.55 -2.82; Zn -2.31 1.83 -0.04; Zn 0.40 1.94 2.24; O 1.45 -2.53 -0.84; Zn 1.41 -1.24 2.48; O 0.18 0.17 3.12; Zn 2.92 1.16 0.28; O -1.32 -2.24 -1.81; O 2.81 -0.54 1.42; O -2.65 0.77 -1.63; O -2.56 0.91 1.88; O 3.12 -0.14 -1.39", "its_own_atoms'_wavenumbers_cm⁻¹": [2323, 243, 228, 201, 179, 140], "formation_energy_eV": {"r²SCAN": 0.95, "HSE06": 1.43, "DD-PBE0": 1.39, "HISS": 1.31, "HSE06, relaxed": 1.43}, "to_add_for_a_free_energy_eV": {"against": "1 bar of N₂", "100 °C": 0.6}}], "note_on_the_runs": "A run of rough relaxations has up to four, with the time of all and the steps of the longest.", "run_times": ["rough r²SCAN relaxations of a search, in our DFT code, 9 runs (150 to 152 atoms): 62 to 1,718 s each on 4 vCPUs (AMD EPYC, Intel Xeon).", "relaxations with a learned potential, and not DFT (152 atoms): 7 s on one shared H100.", "r²SCAN relaxation and single point, in our DFT code, 2 runs (150 to 152 atoms): 203 to 656 s each on 8 vCPUs (Intel Xeon).", "single points in HSE06, DD-PBE0, HISS, with the search for lower states, in our DFT code (152 atoms): 35 s on one H100.", "HSE06 relaxation and single point, in our DFT code (152 atoms): 19 s on one H100.", "r²SCAN force constants by finite differences, in our DFT code, 2 runs (150 to 152 atoms): 260 to 470 s each on 8 vCPUs (Intel Xeon).", "the molecule N₂ in each method, with its modes, in our DFT code (2 atoms): 271 s on 8 vCPUs (AMD EPYC 9755).", "single points in HSE06, DD-PBE0, HISS, with the search for lower states, in our DFT code (150 atoms): 496 s on 16 vCPUs (AMD EPYC).", "HSE06 relaxation and single point, in our DFT code (150 atoms): 290 s on 16 vCPUs (AMD EPYC).", "single points in r²SCAN, HSE06, DD-PBE0, HISS, with the search for lower states, in our DFT code (150 atoms): 4,962 s on 16 vCPUs (Intel Xeon).", "single points in HSE06, with the search for lower states, in our DFT code (150 atoms): 33 s on one H100."]}